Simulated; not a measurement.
{"title": "P dissolved in Ta₄N₅, between its sites and at its vacancies", "series": ["Light impurities in Ta₄N₅, at N vacancies", "Light impurities in Ta₄N₅, at Ta vacancies", "Light impurities in Ta₄N₅, between the sites", "P in conducting nitrides, at vacancies", "P in conducting nitrides, between the sites"], "method": "Plane-wave PAW DFT in VASP 6.6.1, in a neutral periodic cell of the ideal crystal, of fixed size, with no spin–orbit coupling. The supercells have no spin, though PBEsol tested the guest's main structures for a moment. The learned potentials PET-MAD-S 1.6 and PET-OMat-S 1.0 proposed structures and shaped the optimiser's steps, and give none of the values. r²SCAN relaxed them with quicker settings: a coarse 2×2×2 k-mesh, a smearing of 0.2 eV, a cutoff of 400 eV, and softer PAW datasets, some with fewer semicore shells. Those also gave the guest's force constants, by central differences with the host held still. Its final energies are single points at 500 eV, with the recommended or harder datasets, on a 5×5×5 mesh in the coarse mesh's density (Harris's energy), extrapolated from a smearing of 0.1 eV to none. For those each structure was given any symmetry that it had within 0.1 Å, and stretched to those datasets' lattice, which was relaxed at 800 eV. r²SCAN+rVV10, PBEsol and RPBE gave single points at those structures on the coarse mesh, stretched to each one's own lattice (for r²SCAN+rVV10 only to first order, by the pressure), and take r²SCAN's correction for the mesh and its force constants. Each relaxed its own gases and elements.", "search": "Each potential relaxed the guest from starts all over the crystal and within 2.8 Å of each vacancy, and shook the lowest forms. Forms with a neighbour of another element in the vacancy, and the guest at that neighbour's site, were also sought. r²SCAN screened the unlike low ones by single points, and relaxed the likeliest. A lower form can be missed, and the guest meets no other defect or guest. Twenty random cases were searched again, harder and from another seed but with the same potentials. They gave no lower interstitial, and one trap that was 0.04 eV lower. ", "definitions": "A solution energy is that of putting one guest atom in the crystal, in the lowest form found, and is positive where that costs energy. It's static unless it has the zero-point energies, of the guest and the gas alone. At a vacancy the guest may take the empty site or lie beside it, and the removed atom joins its own pure element (N₂ gas; body-centred cubic Ta), so those energies are lower in a crystal that is poor in that element, and the sites are not for one equilibrium. A binding energy is that gained when an interstitial guest meets a vacancy that is already there. A solubility is the guests per host atom in equilibrium with 1 bar of each named gas, for an ideal gas and guests that don't meet. Above about −2 it only says how far the guest's activity must fall for the solution to be dilute, and any compound that the guest forms with the host would cap it. Values at a temperature count the guest's own harmonic vibrations and its equivalent places, but not the host's vibrations, expansion, melting or changes of phase, which can be worth a decade or two. A relaxation volume is the defect's swelling of the crystal at a fixed shape: the rise in the cell's pressure times its volume, over the bulk modulus for an even scaling of the perfect crystal. A free crystal's can differ much where the crystal is anisotropic or its atoms shift under pressure, and a small one even in sign. The strain energy is roughly what the even swelling would release, and hasn't been taken off.", "known_errors": "We found no sound measurement for this sort of guest and host, so these values are unchecked. In tests, a still finer mesh moved solution and binding energies by up to 0.07 eV (6%) in eight cases, harder datasets at 600 eV by up to 0.04 eV (1%) in six, and a self-consistent density moved five solution energies by up to 0.03 eV (1%). Seventeen metals' vacancies were within 3% of a second program's. The fine mesh's own correction can be 0.6 eV (20 to 60%), so the other methods, which borrow it, aren't wholly independent. The cell's size wasn't tested. Relaxation volumes come from the coarse mesh, and were up to 12% off for five interstitials, and probably about 20% for copper's vacancy, though one doubtful test gave 50%.", "host": {"name": "Ta₄N₅", "structure": "rock salt with ordered vacancies on a fifth of the metal sites", "space_group": "I4/m (87)", "r²SCAN lattice constants, Å": [6.871, 6.871, 4.273], "r²SCAN bulk modulus, under a uniform stretch with no relaxation, GPa": 336, "supercell": "135 sites, about 13 Å or more from their images", "formation energy, eV per atom": {"r²SCAN": -1.24, "r²SCAN+rVV10": -1.31, "PBEsol": -1.26, "RPBE": -0.89}, "r²SCAN mean Bader charges, e": {"Ta": 2.13, "N": -1.7}}, "forms": {"as an interstitial": {"solution energy, eV": {"from P₂ gas": {"static": {"r²SCAN": 3.37, "r²SCAN+rVV10": 3.12, "PBEsol": 3.06, "RPBE": 3.68}, "with zero-point energies": {"r²SCAN": 3.42, "r²SCAN+rVV10": 3.17, "PBEsol": 3.11, "RPBE": 3.73}}, "from PH₃, leaving H₂": {"static": {"r²SCAN": 4.35, "r²SCAN+rVV10": 4.1, "PBEsol": 4.14, "RPBE": 4.48}, "with zero-point energies": {"r²SCAN": 4.18, "r²SCAN+rVV10": 3.93, "PBEsol": 3.97, "RPBE": 4.33}}}, "agreement": "r²SCAN, r²SCAN+rVV10, PBEsol and RPBE put the static solution energy from P₂ gas from 3.06 to 3.68 eV, a spread of 18% of r²SCAN's value.", "log₁₀ of the solubility in this form": {"under P₂": {"100 °C": {"r²SCAN": -51.6, "r²SCAN+rVV10": -48.2, "PBEsol": -47.4, "RPBE": -55.8}, "400 °C": {"r²SCAN": -31.1, "r²SCAN+rVV10": -29.2, "PBEsol": -28.8, "RPBE": -33.4}, "800 °C": {"r²SCAN": -21.5, "r²SCAN+rVV10": -20.3, "PBEsol": -20.1, "RPBE": -23.0}}, "under PH₃ and H₂": {"100 °C": {"r²SCAN": -57.9, "r²SCAN+rVV10": -54.5, "PBEsol": -55.1, "RPBE": -59.9}, "400 °C": {"r²SCAN": -32.2, "r²SCAN+rVV10": -30.3, "PBEsol": -30.6, "RPBE": -33.3}, "800 °C": {"r²SCAN": -20.1, "r²SCAN+rVV10": -18.9, "PBEsol": -19.1, "RPBE": -20.8}}}, "r²SCAN's lowest form": {"form": "The guest lies 1.22 Å from the nearest site, which is one of N.", "guest's nearest atoms' distances, Å": {"N": [1.87], "Ta": [2.42, 2.42, 2.42, 2.42]}, "guest's Bader charge, e": -0.13, "guest's Bader volume, Å³": 13.2, "quanta of the guest's vibrations, meV": [46, 46, 51], "relaxation volume, Å³": 10.1, "strain energy of the fixed cell, eV": 0.07, "atoms around the guest (x y z from it, Å)": "N 0.00 0.00 -1.87; Ta -0.73 -1.93 -1.27; Ta -1.93 0.73 -1.27; Ta 1.93 -0.73 -1.27; Ta 0.73 1.93 -1.27; N -2.27 0.69 0.96; N -0.69 -2.27 0.96; N 0.69 2.27 0.96; N 2.27 -0.69 0.96; N 0.00 0.00 2.97; N -2.80 -1.29 -1.20; N 1.29 -2.80 -1.20; N -1.29 2.80 -1.20; N 2.80 1.29 -1.20; Ta -2.79 -1.54 0.93; Ta -1.54 2.79 0.93; Ta 1.54 -2.79 0.93; Ta 2.79 1.54 0.93"}}, "at the N vacancy": {"site": "N has 2 kinds of site, and its lowest vacancy found is on the Wyckoff site 8h with or without the guest.", "lone vacancy's formation energy, eV": {"r²SCAN": 2.77, "r²SCAN+rVV10": 2.97, "PBEsol": 2.93, "RPBE": 2.14}, "solution energy, with the making of the vacancy, eV": {"from P₂ gas": {"static": {"r²SCAN": 2.44, "r²SCAN+rVV10": 2.4, "PBEsol": 2.43, "RPBE": 2.21}, "with zero-point energies": {"r²SCAN": 2.49, "r²SCAN+rVV10": 2.46, "PBEsol": 2.48, "RPBE": 2.27}}, "from PH₃, leaving H₂": {"static": {"r²SCAN": 3.41, "r²SCAN+rVV10": 3.38, "PBEsol": 3.5, "RPBE": 3.02}, "with zero-point energies": {"r²SCAN": 3.25, "r²SCAN+rVV10": 3.22, "PBEsol": 3.34, "RPBE": 2.87}}}, "binding energy, eV": {"static": {"r²SCAN": 3.71, "r²SCAN+rVV10": 3.68, "PBEsol": 3.57, "RPBE": 3.61}, "with zero-point energies": {"r²SCAN": 3.7, "r²SCAN+rVV10": 3.67, "PBEsol": 3.56, "RPBE": 3.6}}, "agreement": "r²SCAN, r²SCAN+rVV10, PBEsol and RPBE put the static binding energy from 3.57 to 3.71 eV, a spread of 4% of r²SCAN's value.", "log₁₀ of the vacancies per host atom that would trap half of the guests": {"100 °C": {"r²SCAN": -50.3, "r²SCAN+rVV10": -50.0, "PBEsol": -48.4, "RPBE": -48.9}, "400 °C": {"r²SCAN": -28.0, "r²SCAN+rVV10": -27.8, "PBEsol": -27.0, "RPBE": -27.3}, "800 °C": {"r²SCAN": -17.7, "r²SCAN+rVV10": -17.6, "PBEsol": -17.0, "RPBE": -17.2}}, "in r²SCAN": {"form": "The guest is on a site of N, 0.5 Å from its centre.", "guest's nearest atoms' distances, Å": {"Ta": [2.33, 2.33, 2.36, 2.42, 2.6], "N": [2.84, 2.84, 2.87, 2.87]}, "guest's Bader charge, e": -1.26, "guest's Bader volume, Å³": 16.7, "quanta of the guest's vibrations, meV": [33, 59, 67], "relaxation volume, Å³": 9.7, "strain energy of the fixed cell, eV": 0.07, "atoms around the guest (x y z from it, Å)": "Ta -0.35 0.30 -2.28; Ta -0.35 0.30 2.28; Ta 0.16 2.36 0.00; Ta -1.18 -2.11 0.00; Ta -2.41 0.96 0.00; N 1.65 -0.48 -2.26; N 1.65 -0.48 2.26; N 0.97 -2.70 0.00; N 2.33 1.68 0.00; N -1.15 -1.82 -2.14; N -1.15 -1.82 2.14; N 0.35 2.34 -2.14; N 0.35 2.34 2.14; N -3.13 -1.10 0.00; N -2.45 0.82 -2.17; N -2.45 0.82 2.17; Ta 0.93 -2.41 -2.20; Ta 0.93 -2.41 2.20; N -1.81 2.97 0.00"}}, "at the Ta vacancy": {"lone vacancy's formation energy, eV": {"r²SCAN": 1.9, "r²SCAN+rVV10": 2.14, "PBEsol": 3.01, "RPBE": 1.86}, "solution energy, with the making of the vacancy, eV": {"from P₂ gas": {"static": {"r²SCAN": 3.78, "r²SCAN+rVV10": 3.67, "PBEsol": 3.64, "RPBE": 3.86}, "with zero-point energies": {"r²SCAN": 3.83, "r²SCAN+rVV10": 3.72, "PBEsol": 3.69, "RPBE": 3.91}}, "from PH₃, leaving H₂": {"static": {"r²SCAN": 4.75, "r²SCAN+rVV10": 4.65, "PBEsol": 4.71, "RPBE": 4.67}, "with zero-point energies": {"r²SCAN": 4.58, "r²SCAN+rVV10": 4.48, "PBEsol": 4.55, "RPBE": 4.51}}}, "binding energy, eV": {"static": {"r²SCAN": 1.49, "r²SCAN+rVV10": 1.59, "PBEsol": 2.43, "RPBE": 1.68}, "with zero-point energies": {"r²SCAN": 1.49, "r²SCAN+rVV10": 1.59, "PBEsol": 2.43, "RPBE": 1.68}}, "agreement": "r²SCAN, r²SCAN+rVV10, PBEsol and RPBE put the static binding energy from 1.49 to 2.43 eV, a spread of 63% of r²SCAN's value.", "log₁₀ of the vacancies per host atom that would trap half of the guests": {"100 °C": {"r²SCAN": -21.1, "r²SCAN+rVV10": -22.4, "PBEsol": -33.8, "RPBE": -23.6}, "400 °C": {"r²SCAN": -12.1, "r²SCAN+rVV10": -12.9, "PBEsol": -19.1, "RPBE": -13.5}, "800 °C": {"r²SCAN": -8.0, "r²SCAN+rVV10": -8.4, "PBEsol": -12.4, "RPBE": -8.8}}, "in r²SCAN": {"form": "The guest is on a site of Ta, 0.41 Å from its centre.", "guest's nearest atoms' distances, Å": {"N": [1.73, 1.76, 1.78]}, "guest's Bader charge, e": 2.12, "guest's Bader volume, Å³": 7.5, "quanta of the guest's vibrations, meV": [44, 50, 52], "relaxation volume, Å³": 1.5, "strain energy of the fixed cell, eV": 0.0, "atoms around the guest (x y z from it, Å)": "N 0.34 1.68 -0.18; N -0.22 -0.29 1.72; N 1.55 -0.82 -0.23; N -0.24 -0.33 -2.41; N -2.38 0.60 -0.26; N -0.92 -2.30 -0.27; Ta 2.41 1.23 -0.25; Ta 1.95 -0.88 1.95; Ta -2.34 0.34 1.88; Ta -1.56 2.59 -0.25; Ta -1.06 -2.35 1.77; Ta 1.79 -0.82 -2.49; Ta -2.27 0.32 -2.37; Ta 1.10 -3.11 -0.26; N 2.56 1.21 1.86; Ta -1.03 -2.34 -2.31"}}}, "run_times": ["a perfect crystal, relaxed in r²SCAN in VASP, 3 runs (1 to 9 atoms): 60 to 4,619 s each on 32 vCPUs (AMD EPYC).", "a perfect crystal, relaxed in PBEsol in VASP, 2 runs (1 to 9 atoms): 65 to 3,890 s each on 32 vCPUs (AMD EPYC, Intel Xeon).", "a perfect crystal, relaxed in RPBE in VASP, 2 runs (1 to 9 atoms): 53 to 4,510 s each on 32 vCPUs (AMD EPYC).", "a perfect crystal, relaxed in r²SCAN+rVV10 in VASP, 2 runs (1 to 9 atoms): 73 to 2,811 s each on 32 vCPUs (AMD EPYC).", "a reference gas, relaxed in r²SCAN in VASP, with its vibrations, 4 runs (2 to 4 atoms): 186 to 377 s each on 16 vCPUs (AMD EPYC).", "a reference gas, relaxed in PBEsol in VASP, with its vibrations, 4 runs (2 to 4 atoms): 65 to 195 s each on 16 vCPUs (AMD EPYC, Intel Xeon).", "a reference gas, relaxed in RPBE in VASP, with its vibrations, 4 runs (2 to 4 atoms): 90 to 185 s each on 16 vCPUs (AMD EPYC).", "a reference gas, relaxed in r²SCAN+rVV10 in VASP, with its vibrations, 4 runs (2 to 4 atoms): 446 to 1,448 s each on 16 vCPUs (AMD EPYC).", "single points in r²SCAN and r²SCAN+rVV10 in VASP, with Bader charges by critic2, and r²SCAN's levels on the fine mesh, 9 runs (134 to 136 atoms): 3,514 to 16,237 s each on 32 vCPUs (AMD EPYC, Intel Xeon).", "a PBEsol single point in VASP, on the coarse mesh, 9 runs (134 to 136 atoms): 712 to 1,392 s each on 16 vCPUs (AMD EPYC, Intel Xeon).", "a RPBE single point in VASP, on the coarse mesh, 9 runs (134 to 136 atoms): 1,195 to 1,501 s each on 16 vCPUs (AMD EPYC, Intel Xeon).", "a search for forms and paths with the learned potential PET-MAD-S 1.6, which only proposes structures (136 atoms): 3,666 s on 8 vCPUs (AMD EPYC).", "a search for forms and paths with the learned potential PET-OMat-S 1.0, which only proposes structures (136 atoms): 2,296 s on 8 vCPUs (AMD EPYC).", "the choice of the next runs, with any further paths from the learned potential PET-MAD-S 1.6, 15 runs: 2 to 694 s each on 4 vCPUs (AMD EPYC, Intel Xeon).", "a r²SCAN single point in VASP, to screen a proposed structure, 131 runs (134 to 136 atoms): 528 to 1,860 s each on 16 vCPUs (AMD EPYC, Intel Xeon).", "a r²SCAN relaxation in VASP, with the guest's force constants, 9 runs (135 to 136 atoms): 3,125 to 7,311 s each on 32 vCPUs (AMD EPYC, Intel Xeon).", "a r²SCAN search for a saddle in VASP, with the guest's force constants and a descent to its ends, 11 runs (136 atoms): 3,786 to 26,112 s each on 32 vCPUs (AMD EPYC, Intel Xeon).", "a r²SCAN search for a saddle in VASP, from an elastic band, with the guest's force constants and a descent to its ends, 6 runs (136 atoms): 7,267 to 18,917 s each on 32 vCPUs (AMD EPYC, Intel Xeon).", "the choice of the next runs, with any further paths from the learned potential PET-MAD-S 1.6, 5 runs: 3 to 874 s each on 16 vCPUs (Intel Xeon 6975P-C).", "PBEsol single points in VASP, with and without spin, 4 runs (135 to 136 atoms): 1,431 to 2,289 s each on 16 vCPUs (AMD EPYC, Intel Xeon).", "a search for single sites' forms with the learned potential PET-MAD-S 1.6, which only proposes structures, 2 runs (134 atoms): 844 to 1,508 s each on 4 vCPUs (AMD EPYC).", "a search for single sites' forms with the learned potential PET-OMat-S 1.0, which only proposes structures, 2 runs (134 atoms): 623 to 986 s each on 4 vCPUs (AMD EPYC).", "a r²SCAN relaxation in VASP, 3 runs (134 atoms): 2,494 to 3,855 s each on 32 vCPUs (AMD EPYC, Intel Xeon).", "a search for the guest's forms at a vacancy with the learned potential PET-MAD-S 1.6, which only proposes structures, 4 runs (135 atoms): 252 to 1,126 s each on 8 vCPUs (AMD EPYC).", "a search for the guest's forms at a vacancy with the learned potential PET-OMat-S 1.0, which only proposes structures, 2 runs (135 atoms): 206 to 210 s each on 8 vCPUs (AMD EPYC)."]}